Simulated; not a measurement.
{"formula": "Ca2RuIrSi2", "space_group": "P-4m2", "property": "plasma frequency and Fermi velocity", "method": {"name": "r²SCAN", "program": "The DFT code and BoltzTraP2 26.3.1", "known_error": "In our tests on 28 metals, its plasma frequencies missed the measured ones by 13% in the median and were mostly too high, most of all in the magnets Fe and FeSn, at 1.7 and 2.6 times the measured."}, "notes": ["BoltzTraP2 interpolated the bands from 168 irreducible k-points. The sums over the Fermi surface are at 300 K, without spin–orbit coupling. The plasma frequency is Drude's, unscreened. All electrons are taken to have one mean free path λ, which isn't calculated. Correlations that make electrons heavier are left out."], "structure": {"cell": {"a": 4.187, "c": 6.781}, "sites": [["Ca", "2g", 0, 0.5, 0.3257], ["Ru", "1a", 0, 0, 0], ["Ir", "1b", 0.5, 0.5, 0], ["Si", "2g", 0, 0.5, 0.8239]], "relaxed_in": "r²SCAN", "starting_structure": "a guess, made by putting other elements into another crystal's structure, and relaxing or resizing it with learned potentials"}, "values": {"plasma_frequency_eV": 2.75, "rms_fermi_velocity_1e5_m_per_s": 3.56, "resistivity_times_mean_free_path_1e-16_ohm_m2": 24.2, "lowest_plasma_frequency_eV": 2.01, "highest_plasma_frequency_eV": 3.06, "resistivity_times_mean_free_path_along_best_axis_1e-16_ohm_m2": 20.5, "resistivity_times_mean_free_path_along_worst_axis_1e-16_ohm_m2": 37.8}, "ground_state": {"method": "r²SCAN", "program": "dft", "energy_above_hull_meV_per_atom": 0, "magnetic_order": "none"}, "notes_on_the_results": {"notes": ["The plasma frequency is 3.06 eV in the ab plane and 2.01 along c, with a root mean square of 2.75. On their own k-mesh, these sums have 0.45 states per eV and atom at the Fermi level.", "The resistivity times λ is 20.5 × 10⁻¹⁶ Ω m² in the ab plane and 37.8 along c, with a harmonic mean of 24.2."]}, "run_times": {"this_property": ["r²SCAN single point with band energies, 2 runs (6 atoms, 384 k-points): 16 s (bands at 75 k-points) and 22 s (bands at 168 k-points) on 4 vCPUs (AMD EPYC).", "r²SCAN single point with band energies (6 atoms, 384 k-points, bands at 320 k-points): 15 s on 16 vCPUs (AMD EPYC).", "BoltzTraP2, band interpolation and Boltzmann transport, 2 runs (6 atoms, 5 bands): 4 s (75 irreducible k-points) and 4 s (168 irreducible k-points) on 4 vCPUs (AMD EPYC).", "Together these used 7.1 vCPU-minutes."]}}